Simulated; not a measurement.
{"formula": "La4Zr3O12", "space_group": "P-1", "property": "phonon spectrum", "method": {"name": "harmonic phonons by finite displacements in r²SCAN", "program": "The DFT code for the forces and phonopy 4.13 for the interpolation, with our own scripts for the force constants and sums", "known_error": "In our tests of r²SCAN on insulators without moments, the highest optical frequency at Γ, without any longitudinal shift, was typically 1.3% from the measured one (91 crystals) and the entropy at 298 K 1.2% (62), with nine in ten within about 6 and 4%, but one soft polar mode was 30% too low."}, "notes": ["The force constants are from frozen waves at 8 distinct wavevectors, on a superlattice that is at least 13 Å across.", "The LO–TO splitting is from Born charges and ε∞ found by perturbation theory with r²SCAN.", "The sums over the modes are given whether or not the crystal survives to each temperature, and leave out anharmonicity and thermal expansion.", "An instability between the calculated wavevectors could be missed, as could a weak one to a uniform strain.", "The Debye temperature is that of a Debye spectrum with the same mean frequency, and can lie far from the usual one, which rests on the sound waves.", "The dispersion's lines are in the reciprocal axes of the conventional cell, and run from Γ up to the wave that doubles the primitive cell. A point with * is interpolated, which is least sure for the lowest branches, and can make a real mode imaginary. At ζ = 0 the longitudinal modes have their shift for that direction.", "Wavevectors q are in the reciprocal axes of the conventional cell.", "The remaining notes are on the crystal's structure and ground state.", "The gap in r²SCAN is typically 20 to 30% too narrow, by our tests."], "caution": "The crystal's structure or ground state is in some doubt; see the notes after the results.", "values": {"has_imaginary_modes": false, "highest_frequency_cm-1": 703, "optical_frequencies_at_gamma_cm-1": [93, 94, 114, 118, 120, 127, 131, 137, 154, 164, 172, 178, 182, 187, 209, 210, 226, 235, 242, 248, 248, 253, 273, 278, 284, 288, 298, 309, 310, 324, 333, 339, 348, 350, 360, 373, 383, 387, 391, 397, 413, 435, 440, 444, 460, 474, 482, 496, 527, 532, 575, 633, 641, 687], "frequencies_at_zone_boundary_cm-1": {"q = (0, 0, 1/2)": [55, 74, 78, 86, 97, 98, 113, 116, 122, 123, 132, 143, 154, 174, 176, 183, 186, 204, 217, 220, 233, 239, 244, 249, 268, 279, 283, 284, 294, 307, 313, 324, 330, 336, 336, 352, 352, 367, 379, 394, 402, 405, 418, 426, 440, 451, 455, 470, 484, 487, 514, 525, 589, 604, 625, 658, 684], "q = (0, 1/2, 0)": [63, 75, 82, 86, 92, 102, 108, 132, 137, 140, 144, 145, 157, 171, 172, 177, 182, 208, 210, 215, 223, 227, 245, 262, 274, 287, 293, 293, 297, 300, 309, 318, 320, 321, 333, 338, 352, 376, 381, 382, 393, 406, 414, 435, 439, 448, 460, 468, 478, 501, 540, 560, 564, 571, 624, 666, 703], "q = (1/2, 0, 0)": [69, 78, 83, 87, 92, 96, 101, 117, 136, 139, 139, 144, 156, 157, 171, 176, 195, 209, 209, 222, 238, 245, 249, 254, 256, 270, 277, 283, 292, 303, 307, 311, 313, 326, 340, 348, 362, 372, 373, 383, 398, 400, 425, 442, 442, 454, 464, 464, 482, 484, 519, 556, 567, 612, 641, 647, 684], "q = (1/2, 0, 1/2)": [70, 76, 87, 90, 100, 106, 114, 122, 122, 127, 130, 144, 144, 165, 172, 179, 192, 201, 215, 222, 235, 244, 248, 250, 259, 268, 279, 283, 296, 301, 316, 316, 329, 334, 340, 343, 352, 362, 375, 385, 390, 408, 413, 431, 448, 459, 466, 477, 478, 483, 518, 540, 564, 621, 627, 661, 685], "q = (0, 1/2, 1/2)": [74, 83, 92, 96, 97, 108, 110, 120, 128, 141, 144, 148, 152, 154, 180, 188, 189, 192, 211, 221, 223, 242, 250, 256, 261, 272, 277, 280, 291, 300, 305, 313, 315, 331, 336, 354, 354, 362, 364, 382, 411, 412, 417, 427, 428, 457, 465, 473, 488, 493, 541, 544, 564, 586, 640, 654, 690], "q = (1/2, 1/2, 0)": [77, 78, 88, 94, 102, 111, 113, 118, 128, 139, 141, 141, 144, 156, 173, 186, 188, 205, 214, 220, 224, 229, 235, 240, 274, 274, 290, 293, 297, 301, 307, 317, 320, 320, 329, 343, 345, 360, 375, 382, 393, 408, 421, 438, 440, 452, 454, 464, 486, 505, 556, 557, 563, 571, 632, 668, 693], "q = (1/2, 1/2, 1/2)": [78, 94, 95, 102, 102, 109, 116, 118, 118, 126, 136, 139, 145, 169, 170, 178, 200, 207, 209, 214, 221, 236, 237, 252, 263, 271, 273, 278, 293, 299, 306, 318, 318, 326, 330, 342, 359, 366, 373, 374, 394, 400, 431, 437, 444, 447, 467, 475, 479, 502, 525, 551, 575, 594, 647, 651, 689]}, "dispersion_cm-1": {"(ζ, 0, 0)": {"ζ = 0": [0, 0, 0, 92, 94, 114, 118, 120, 127, 131, 137, 154, 169, 172, 182, 186, 190, 209, 219, 226, 236, 242, 249, 253, 255, 273, 278, 288, 293, 301, 310, 312, 325, 333, 345, 350, 360, 368, 383, 387, 390, 397, 413, 435, 440, 444, 451, 474, 482, 496, 525, 532, 575, 623, 633, 646, 687], "ζ = 1/4*": [42, 46, 77, 92, 94, 103, 109, 113, 125, 132, 138, 146, 163, 169, 178, 184, 192, 209, 215, 223, 233, 242, 250, 255, 259, 272, 275, 287, 290, 301, 306, 310, 324, 335, 337, 353, 363, 369, 373, 380, 399, 406, 417, 431, 442, 447, 460, 472, 482, 490, 522, 544, 572, 617, 638, 647, 686], "ζ = 1/2": [69, 78, 83, 87, 92, 96, 101, 117, 136, 139, 139, 144, 156, 157, 171, 176, 195, 209, 209, 222, 238, 245, 249, 254, 256, 270, 277, 283, 292, 303, 307, 311, 313, 326, 340, 348, 362, 372, 373, 383, 398, 400, 425, 442, 442, 454, 464, 464, 482, 484, 519, 556, 567, 612, 641, 647, 684]}, "(0, ζ, 0)": {"ζ = 0": [0, 0, 0, 92, 96, 114, 118, 120, 127, 131, 137, 154, 165, 172, 178, 182, 192, 209, 211, 226, 238, 242, 249, 253, 261, 277, 278, 288, 298, 309, 310, 323, 333, 338, 346, 350, 360, 370, 374, 383, 387, 397, 413, 435, 439, 444, 451, 472, 482, 496, 527, 532, 575, 600, 633, 675, 687], "ζ = 1/4*": [42, 49, 81, 83, 94, 109, 113, 118, 127, 134, 138, 149, 160, 171, 179, 183, 186, 205, 216, 223, 229, 240, 245, 254, 272, 276, 281, 294, 299, 305, 312, 316, 324, 333, 339, 349, 352, 372, 378, 384, 396, 400, 410, 431, 441, 454, 458, 466, 477, 498, 537, 539, 571, 589, 628, 669, 697], "ζ = 1/2": [63, 75, 82, 86, 92, 102, 108, 132, 137, 140, 144, 145, 157, 171, 172, 177, 182, 208, 210, 215, 223, 227, 245, 262, 274, 287, 293, 293, 297, 300, 309, 318, 320, 321, 333, 338, 352, 376, 381, 382, 393, 406, 414, 435, 439, 448, 460, 468, 478, 501, 540, 560, 564, 571, 624, 666, 703]}, "(0, 0, ζ)": {"ζ = 0": [0, 0, 0, 92, 95, 114, 118, 125, 127, 131, 137, 154, 165, 172, 180, 182, 192, 209, 211, 226, 236, 242, 249, 253, 255, 277, 278, 288, 292, 309, 310, 323, 333, 335, 347, 350, 360, 373, 383, 387, 391, 397, 413, 432, 435, 444, 458, 474, 482, 496, 509, 527, 575, 620, 633, 645, 687], "ζ = 1/4*": [37, 43, 71, 78, 105, 107, 113, 117, 120, 123, 137, 150, 163, 172, 178, 181, 189, 205, 217, 223, 235, 241, 243, 254, 260, 280, 282, 285, 294, 308, 314, 320, 325, 341, 342, 351, 359, 367, 380, 392, 394, 407, 414, 427, 439, 445, 459, 474, 484, 490, 512, 526, 580, 615, 627, 652, 686], "ζ = 1/2": [55, 74, 78, 86, 97, 98, 113, 116, 122, 123, 132, 143, 154, 174, 176, 183, 186, 204, 217, 220, 233, 239, 244, 249, 268, 279, 283, 284, 294, 307, 313, 324, 330, 336, 336, 352, 352, 367, 379, 394, 402, 405, 418, 426, 440, 451, 455, 470, 484, 487, 514, 525, 589, 604, 625, 658, 684]}}, "density_of_states": {"bin_width_cm-1": 40, "percent_of_modes": [0, 3, 10, 9, 8, 8, 8, 10, 8, 7, 6, 7, 3, 3, 3, 2, 2, 2]}, "mean_frequency_cm-1": 308, "mean_frequency_by_element_cm-1": {"La": 144, "Zr": 220, "O": 385}, "debye_temperature_of_the_mean_frequency_K": 591, "widest_gap_cm-1": 0, "zero_point_energy_meV_per_atom": 57.3, "vibrational_free_energy_meV_per_atom": {"50 K": 57, "100 K": 55, "200 K": 45, "298 K": 27, "600 K": -68, "1000 K": -250}, "vibrational_entropy_J_per_K_mol_atoms": {"50 K": 1.4, "100 K": 5.4, "200 K": 14.3, "298 K": 21.7, "600 K": 37.2, "1000 K": 49.5}, "isochoric_heat_capacity_J_per_K_mol_atoms": {"50 K": 3.2, "100 K": 8.9, "200 K": 16.7, "298 K": 20.3, "600 K": 23.6, "1000 K": 24.4}, "isochoric_specific_heat_at_298_K_J_per_g_K": 0.378, "mean_on_site_force_constant_N_per_m": {"La": 212, "Zr": 325, "O": 158}, "rms_displacement_along_one_axis_at_298_K_Å": {"La": 0.068, "Zr": 0.063, "O": 0.084}, "rms_displacement_along_one_axis_at_0_K_Å": {"La": 0.032, "Zr": 0.033, "O": 0.057}, "rms_displacement_by_axis_at_298_K_Å": {"La": {"a": 0.07, "b": 0.063, "c": 0.07}, "Zr": {"a": 0.06, "b": 0.062, "c": 0.068}, "O": {"a": 0.081, "b": 0.082, "c": 0.089}}}, "structure": {"cell": {"a": 6.545, "b": 6.63, "c": 6.856, "alpha": 99.53, "beta": 97.07, "gamma": 100.71}, "sites": [["La", "2i", 0.2941, 0.1359, 0.6011], ["La", "2i", 0.3801, 0.701, 0.871], ["Zr", "1a", 0, 0, 0], ["Zr", "2i", 0.1546, 0.5958, 0.3372], ["O", "2i", 0.006, 0.3111, 0.1427], ["O", "2i", 0.0803, 0.8875, 0.2807], ["O", "2i", 0.1611, 0.4363, 0.5769], ["O", "2i", 0.3059, 0.0599, 0.9381], ["O", "2i", 0.3943, 0.8055, 0.5568], ["O", "2i", 0.4108, 0.5848, 0.1891]], "relaxed_in": "r²SCAN", "starting_structure": "a guess, made by putting other elements into another crystal's structure, and relaxing or resizing it with learned potentials"}, "ground_state": {"method": "r²SCAN", "program": "dft", "energy_above_hull_meV_per_atom": 41, "magnetic_order": "none"}, "notes_on_the_results": {"notes": ["The optical frequencies at Γ are without the shift of the longitudinal modes, which takes none above the highest.", "The zone's boundary is listed only where a wave doubles the cell. The softest mode there has 48% of its kinetic energy on La, 27% on Zr and 25% on O. O moves furthest.", "The spectrum has no gap wider than 6 cm⁻¹.", "The remaining notes are on the crystal's structure and ground state.", "Learned potentials relaxed some other structures of this formula and put them higher, and DFT didn't calculate them, so one may still be lower."]}, "run_times": {"this_property": ["r²SCAN single point, 271 runs: from 9 s (19 atoms, 4×4×4 k-mesh) to 59 s (38 atoms, 32 k-points) on 16 vCPUs, summing to 1.9 h.", "r²SCAN DFPT permittivity and Born charges with their ground state (19 atoms, 36 k-points, further k-points of its own for the field's response): 21 s on 16 vCPUs (AMD EPYC).", "phonopy, phonon spectrum and thermal properties from given force constants (19 atoms): 8 s on 4 vCPUs (AMD EPYC).", "phonopy, phonon density of states from given force constants (19 atoms): 4 s on 4 vCPUs (AMD EPYC).", "phonopy, phonon dispersion from given force constants (19 atoms): 1 s on 4 vCPUs (AMD EPYC).", "Together these used 30 vCPU-hours."]}}